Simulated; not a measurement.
{"material": "F-43m AlAs(110) on P6₃mc InN(11-20)", "family": "junctions of semiconductors and insulators", "design": {"substrate": "InN", "film": "AlAs", "fit": 1}, "method": "One abrupt interface between two stoichiometric slabs in vacuum, at 0 K, with the film strained to the substrate. Indices are on the axes of each space group's standard setting. Each crystal was relaxed beforehand in r²SCAN+rVV10 in VASP. The learned potential PET-MAD ranked its faces and endings, and with D3 chose the arrangement, and but for magnetic metals and some other magnets set the film's thinning and inner displacements and each slab's far face, which DFT holds as they are. r²SCAN+rVV10 in our DFT code (PAW, 480 eV, dipole correction) relaxed up to 6 Å on each side of the interface, and the same atoms of each slab alone, for up to three pairs of endings. The values are those of the pair with the highest work of separation less the cost of its two cuts, which is the potential's less what the bare slabs gain in DFT. Band edges are those of the unstrained bulk crystals in HSE06, plus any spin–orbit shift from r²SCAN in VASP, lined up by the atoms' potentials in each slab's middle, and followed to the interface along any field there.", "check_against_measurements": {"summary": "The valence offsets were compared with published measurements on 103 pairs, whatever face was measured, and the conduction offsets on 40, many of them derived from measured gaps. They were 0.91 and 0.93 eV off (root mean square). Half of the valence offsets were within 0.38 eV, but 19 missed by over 1 eV, and the worst by 3.9 eV. Sorted afterwards, those with a face that is said to be made neutral by a partly filled plane, or with a warning of a field, did no better than predicting no change, and those with a gap of over 6 eV were about 1.2 eV off. The work and the dipole are unchecked. About a fifth of the library was added after this comparison: most of its magnets, ordered alloys and semimetals, every crystal of over 24 atoms, and those with Pr, Nd or a noble gas.", "properties": {"valence offset": {"bar": "missed, with a mean error in a change of 0.92 eV, against a bar of 0.35 and 1.76 for predicting no change", "least_change_taken_as_resolved": "0.95 eV"}, "conduction offset": {"bar": "missed, with a mean error in a change of 0.70 eV, against a bar of 0.35 and 1.42 for predicting no change", "least_change_taken_as_resolved": "0.95 eV"}}}, "known_limit": "Our DFT code often warns that a k-mesh, which is shifted off Γ, lacks the crystal's symmetry. For 107 bulk crystals with that warning, the HSE06 gaps were within 0.1 eV of VASP's. Its effect on the slabs is untested.", "warnings": ["Nothing tests how far the two crystals would react in time, or whether this interface could be grown. Other faces, endings or oxygen contents can give very different values."], "caution": "Some of these results are doubtful; see the notes after them.", "substrate": {"formula": "InN", "space_group": "P6_3mc", "lattice_lengths_A": [3.54, 3.54, 5.723], "face": "(11-20)", "cells_in_the_ending": 1, "outer_planes_before_relaxing": "In₂N₂, In₂N₂ at 1.8 Å", "on_the_relaxed_bare_face": "each element's outermost atom lies at a depth of 0.0 Å for N and 0.2 Å for In", "hse06_gap_eV": 0.68, "r2scan_rvv10_gap_without_spin_orbit_coupling_eV": 0.04, "spin_orbit_coupling_included": true, "bare_ionisation_energy_eV": 5.96, "bare_electron_affinity_eV": 5.27}, "film": {"formula": "AlAs", "space_group": "F-43m", "lattice_lengths_A": [5.667, 5.667, 5.667], "face": "(110)", "cells_in_the_ending": 1, "outer_planes_before_relaxing": "AlAs, AlAs at 2.0 Å", "on_the_relaxed_bare_face": "each element's outermost atom lies at a depth of 0.0 Å for As and 0.7 Å for Al", "note": "The lattice lengths are the unstrained crystal's, and the bare levels the strained film's.", "hse06_gap_eV": 1.98, "r2scan_rvv10_gap_without_spin_orbit_coupling_eV": 1.76, "spin_orbit_coupling_included": true, "bare_ionisation_energy_eV": 5.81, "bare_electron_affinity_eV": 3.83}, "fit": "3 cells of AlAs(110) on 2 of InN(11-20), with [001] along [0001], in 70.2 Å² and 158 atoms; the film is strained by +2.0% and +1.0% in the plane and −0.7% along its normal", "values": {"valence_offset_eV": 0.77, "conduction_offset_eV": 2.06, "work_of_separation_J_per_m2": 1.49, "shortest_distance_across_A": 1.85, "interface_dipole_eV": 0.62, "alignment": "a broken gap (type III), with the lower conduction edge in InN and the higher valence edge in AlAs"}, "standard_errors": {"valence_offset_eV": 0.2, "conduction_offset_eV": 0.2, "interface_dipole_eV": 0.2}, "definitions": {"valence_offset_eV": "The film's valence edge less the substrate's.", "conduction_offset_eV": "The film's conduction edge less the substrate's.", "work_of_separation_J_per_m2": "The energy to part the interface into two relaxed slabs, with the film still strained.", "shortest_distance_across_A": "The shortest distance between an atom of the substrate and one of the film.", "interface_dipole_eV": "How far joining raises the film's levels against the substrate's, from where a common vacuum level puts them.", "standard_errors": "Rough allowances for tied endings, a field in a slab, charge in r²SCAN's bands or a semimetal's gap on the k-mesh. They aren't statistical, and leave out the method's own error."}, "search": ["the learned potential PET-MAD, with D3's dispersion, relaxed 32 placings, and has a work of separation of 1.50 J/m² for this one", "InN ends, before relaxing and in one cell of its face, in In₂N₂, In₂N₂ at 1.8 Å", "AlAs ends, before relaxing and in one cell of its face, in AlAs, AlAs at 2.0 Å"], "other_endings": [], "bonding": "shortest distance across 1.85 Å (Al–N, the film's atom first); contacts within 1.17 times their covalent radii and 0.7 Å of both atoms' shortest: Al–N 4.3 per nm² at 1.85–1.88 Å, As–N 1.4 per nm² at 2.01 Å, As–In 4.3 per nm² at 2.62–2.67 Å", "structure": {"cell_A": [[5.723, 0.0, 0.0], [0.0, 12.264, 0.0], [0.0, 0.0, 53.76]], "symbols": "In In N N In In N N In In N N In In N N In In N N In In N N In In N N In In N N In In N N In In N N In In N N In In N N In In N N In In N N In In N N In In N N In In N N In In N N In In N N In In N N In In N N In In N N In In N N In In N N In In N N In In N N Al As Al As Al As Al As Al As Al As Al As Al As Al As Al As Al As Al As Al As Al As Al As Al As Al As Al As Al As Al As Al As Al As Al As Al As Al As Al As Al As", "substrate_atoms": 104, "positions_from_the_learned_potential_A": [[5.6, 3.88, 7.55], [2.74, 2.25, 7.55], [3.57, 4.13, 7.3], [0.71, 2.0, 7.3], [0.01, 0.99, 9.05], [2.87, 5.14, 9.05], [3.57, 1.03, 9.1], [0.71, 5.1, 9.1], [0.0, 4.08, 10.89], [2.87, 2.05, 10.89], [3.56, 4.1, 10.85], [0.7, 2.03, 10.85], [0.01, 1.02, 12.63], [2.87, 5.11, 12.63], [3.57, 1.02, 12.63], [0.7, 5.11, 12.63], [0.01, 4.09, 14.4], [2.87, 2.04, 14.4], [3.57, 4.09, 14.4], [0.7, 2.04, 14.4], [0.01, 1.02, 16.17], [2.87, 5.11, 16.17], [3.57, 1.02, 16.17], [0.7, 5.11, 16.17], [0.01, 4.09, 17.94], [2.87, 2.04, 17.94], [3.57, 4.09, 17.94], [0.7, 2.04, 17.94], [0.01, 1.02, 19.71], [2.87, 5.11, 19.71], [3.57, 1.02, 19.71], [0.7, 5.11, 19.71], [0.01, 4.09, 21.48], [2.87, 2.04, 21.48], [3.57, 4.09, 21.48], [0.7, 2.04, 21.48], [0.01, 1.02, 23.25], [2.87, 5.11, 23.25], [3.57, 1.02, 23.25], [0.7, 5.11, 23.25], [0.0, 4.08, 24.99], [2.85, 2.03, 25.0], [3.56, 4.06, 25.04], [0.69, 2.04, 25.03], [5.66, 1.0, 26.74], [2.86, 5.12, 26.73], [3.5, 1.11, 26.92], [0.7, 5.12, 26.8], [5.68, 4.23, 28.58], [2.78, 2.3, 28.57], [3.53, 4.4, 28.68], [0.56, 2.1, 28.43], [5.6, 10.01, 7.55], [2.74, 8.38, 7.55], [3.57, 10.26, 7.3], [0.71, 8.13, 7.3], [0.01, 7.13, 9.05], [2.87, 11.27, 9.05], [3.57, 7.16, 9.1], [0.71, 11.23, 9.1], [0.0, 10.21, 10.89], [2.87, 8.19, 10.89], [3.56, 10.23, 10.85], [0.7, 8.16, 10.85], [0.01, 7.15, 12.63], [2.87, 11.24, 12.63], [3.57, 7.15, 12.63], [0.7, 11.24, 12.63], [0.01, 10.22, 14.4], [2.87, 8.18, 14.4], [3.57, 10.22, 14.4], [0.7, 8.18, 14.4], [0.01, 7.15, 16.17], [2.87, 11.24, 16.17], [3.57, 7.15, 16.17], [0.7, 11.24, 16.17], [0.01, 10.22, 17.94], [2.87, 8.18, 17.94], [3.57, 10.22, 17.94], [0.7, 8.18, 17.94], [0.01, 7.15, 19.71], [2.87, 11.24, 19.71], [3.57, 7.15, 19.71], [0.7, 11.24, 19.71], [0.01, 10.22, 21.48], [2.87, 8.18, 21.48], [3.57, 10.22, 21.48], [0.7, 8.18, 21.48], [0.01, 7.15, 23.25], [2.87, 11.24, 23.25], [3.57, 7.15, 23.25], [0.7, 11.24, 23.25], [5.72, 10.24, 25.01], [2.86, 8.26, 24.9], [3.55, 10.29, 25.12], [0.71, 8.21, 25.03], [0.06, 7.15, 26.76], [2.82, 11.33, 26.88], [3.64, 7.1, 26.6], [0.66, 11.24, 26.81], [0.01, 10.32, 28.63], [2.94, 8.26, 28.12], [3.58, 10.18, 28.68], [0.77, 8.26, 28.53], [2.31, 1.61, 45.8], [1.17, 3.66, 46.46], [5.6, 3.66, 44.37], [4.19, 1.61, 44.27], [2.71, 1.62, 42.28], [1.29, 3.66, 42.31], [5.59, 3.66, 40.3], [4.18, 1.61, 40.3], [2.73, 1.61, 38.32], [1.32, 3.66, 38.31], [5.59, 3.66, 36.32], [4.18, 1.61, 36.32], [2.77, 1.61, 34.28], [1.36, 3.65, 34.41], [5.4, 3.69, 32.67], [4.19, 1.6, 32.09], [0.39, 1.67, 30.21], [1.19, 3.87, 30.87], [2.31, 5.7, 45.8], [1.17, 7.74, 46.46], [5.6, 7.74, 44.37], [4.19, 5.7, 44.27], [2.71, 5.7, 42.28], [1.29, 7.75, 42.31], [5.59, 7.75, 40.3], [4.18, 5.7, 40.3], [2.73, 5.7, 38.32], [1.32, 7.75, 38.31], [5.59, 7.75, 36.32], [4.18, 5.7, 36.32], [2.7, 5.73, 34.36], [1.3, 7.75, 34.31], [5.61, 7.71, 32.32], [4.11, 5.76, 32.32], [2.9, 5.36, 30.19], [1.49, 7.71, 30.3], [2.31, 9.79, 45.8], [1.17, 11.83, 46.46], [5.6, 11.83, 44.37], [4.19, 9.79, 44.27], [2.71, 9.79, 42.28], [1.29, 11.84, 42.31], [5.59, 11.83, 40.3], [4.18, 9.79, 40.3], [2.73, 9.79, 38.32], [1.32, 11.83, 38.31], [5.59, 11.83, 36.32], [4.18, 9.79, 36.32], [2.72, 9.76, 34.37], [1.37, 11.84, 34.38], [5.55, 11.83, 32.52], [4.24, 9.77, 32.42], [2.9, 10.0, 30.43], [1.18, 11.68, 30.53]], "relaxed_positions_A": [[5.6, 3.88, 7.55], [2.74, 2.25, 7.55], [3.57, 4.13, 7.3], [0.71, 2.0, 7.3], [0.01, 0.99, 9.05], [2.87, 5.14, 9.05], [3.57, 1.03, 9.1], [0.71, 5.1, 9.1], [0.0, 4.08, 10.89], [2.87, 2.05, 10.89], [3.56, 4.1, 10.85], [0.7, 2.03, 10.85], [0.01, 1.02, 12.63], [2.87, 5.11, 12.63], [3.57, 1.02, 12.63], [0.7, 5.11, 12.63], [0.01, 4.09, 14.4], [2.87, 2.04, 14.4], [3.57, 4.09, 14.4], [0.7, 2.04, 14.4], [0.01, 1.02, 16.17], [2.87, 5.11, 16.17], [3.57, 1.02, 16.17], [0.7, 5.11, 16.17], [0.01, 4.09, 17.94], [2.87, 2.04, 17.94], [3.57, 4.09, 17.94], [0.7, 2.04, 17.94], [0.01, 1.02, 19.71], [2.87, 5.11, 19.71], [3.57, 1.02, 19.71], [0.7, 5.11, 19.71], [0.01, 4.09, 21.48], [2.87, 2.04, 21.48], [3.57, 4.09, 21.48], [0.7, 2.04, 21.48], [0.01, 1.02, 23.25], [2.87, 5.11, 23.25], [3.57, 1.02, 23.25], [0.7, 5.11, 23.25], [0.02, 4.09, 25.03], [2.89, 2.04, 25.03], [3.58, 4.1, 25.05], [0.73, 2.07, 24.96], [5.79, 1.02, 26.71], [2.88, 5.09, 26.81], [3.63, 1.06, 26.79], [0.72, 5.17, 26.79], [5.76, 4.21, 28.58], [3.14, 2.08, 28.76], [3.6, 4.48, 28.73], [0.95, 2.17, 28.23], [5.6, 10.01, 7.55], [2.74, 8.38, 7.55], [3.57, 10.26, 7.3], [0.71, 8.13, 7.3], [0.01, 7.13, 9.05], [2.87, 11.27, 9.05], [3.57, 7.16, 9.1], [0.71, 11.23, 9.1], [0.0, 10.21, 10.89], [2.87, 8.19, 10.89], [3.56, 10.23, 10.85], [0.7, 8.16, 10.85], [0.01, 7.15, 12.63], [2.87, 11.24, 12.63], [3.57, 7.15, 12.63], [0.7, 11.24, 12.63], [0.01, 10.22, 14.4], [2.87, 8.18, 14.4], [3.57, 10.22, 14.4], [0.7, 8.18, 14.4], [0.01, 7.15, 16.17], [2.87, 11.24, 16.17], [3.57, 7.15, 16.17], [0.7, 11.24, 16.17], [0.01, 10.22, 17.94], [2.87, 8.18, 17.94], [3.57, 10.22, 17.94], [0.7, 8.18, 17.94], [0.01, 7.15, 19.71], [2.87, 11.24, 19.71], [3.57, 7.15, 19.71], [0.7, 11.24, 19.71], [0.01, 10.22, 21.48], [2.87, 8.18, 21.48], [3.57, 10.22, 21.48], [0.7, 8.18, 21.48], [0.01, 7.15, 23.25], [2.87, 11.24, 23.25], [3.57, 7.15, 23.25], [0.7, 11.24, 23.25], [5.73, 10.24, 25.03], [2.86, 8.24, 24.93], [3.55, 10.27, 25.1], [0.7, 8.2, 25.03], [0.03, 7.17, 26.8], [2.86, 11.34, 26.88], [3.61, 7.13, 26.64], [0.7, 11.21, 26.83], [-0.03, 10.34, 28.67], [2.89, 8.27, 28.18], [3.53, 10.2, 28.73], [0.71, 8.27, 28.58], [2.19, 1.62, 45.95], [1.05, 3.66, 46.62], [5.48, 3.66, 44.52], [4.07, 1.62, 44.43], [2.6, 1.62, 42.43], [1.17, 3.67, 42.47], [5.47, 3.66, 40.46], [4.06, 1.62, 40.46], [2.61, 1.62, 38.47], [1.2, 3.66, 38.47], [5.47, 3.66, 36.48], [4.06, 1.62, 36.48], [2.66, 1.61, 34.45], [1.24, 3.67, 34.57], [5.31, 3.66, 32.77], [3.99, 1.62, 32.42], [0.15, 1.65, 29.81], [1.1, 3.67, 30.93], [2.19, 5.71, 45.95], [1.05, 7.75, 46.62], [5.48, 7.75, 44.52], [4.07, 5.71, 44.43], [2.6, 5.71, 42.43], [1.17, 7.75, 42.47], [5.47, 7.75, 40.46], [4.06, 5.71, 40.46], [2.61, 5.71, 38.47], [1.2, 7.75, 38.47], [5.47, 7.75, 36.48], [4.06, 5.71, 36.48], [2.59, 5.73, 34.47], [1.17, 7.75, 34.44], [5.49, 7.73, 32.41], [4.0, 5.74, 32.41], [2.84, 5.19, 30.26], [1.45, 7.7, 30.36], [2.19, 9.8, 45.95], [1.05, 11.84, 46.62], [5.48, 11.84, 44.52], [4.07, 9.79, 44.43], [2.6, 9.8, 42.43], [1.17, 11.84, 42.47], [5.47, 11.84, 40.46], [4.06, 9.8, 40.46], [2.61, 9.8, 38.47], [1.2, 11.84, 38.47], [5.47, 11.84, 36.48], [4.06, 9.8, 36.48], [2.61, 9.77, 34.48], [1.25, 11.83, 34.54], [5.41, 11.9, 32.67], [4.1, 9.8, 32.49], [2.8, 10.12, 30.46], [1.02, 11.75, 30.61]], "largest_force_eV_per_A": 0.034}, "notes_on_the_results": {"warnings": ["r²SCAN all but closes InN's gap, so its edges are less sure.", "In r²SCAN's narrower gaps the two crystals' bands overlap, so charge that passes between them may make the offsets too small.", "The joined cell has rearranged, moving an atom of Al in AlAs by 2.6 Å, and another search could end elsewhere."]}, "run_times": ["structure search with the learned potential PET-MAD and D3 (158 atoms): 251 s on 16 vCPUs (AMD EPYC).", "r²SCAN+rVV10 potentials and edges of a bulk crystal in our DFT code, 2 runs (2 to 4 atoms): 4 s each on 16 vCPUs (AMD EPYC).", "HSE06 band edges of a bulk crystal in our DFT code, 2 runs (2 to 4 atoms): 6 s each on 16 vCPUs (AMD EPYC).", "r²SCAN+rVV10 relaxation of a slab in our DFT code, 3 runs (54 to 158 atoms): 48 to 926 s each on 16 vCPUs (AMD EPYC, Intel Xeon).", "r²SCAN+rVV10 single point of a slab in our DFT code, 3 runs (54 to 158 atoms): 38 to 170 s each on 16 vCPUs (AMD EPYC)."]}